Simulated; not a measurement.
{"series": "Thermal ALD from MoO2Br2 and H2O", "what_changes": "the film or its face", "about": "These values are gathered from the members' own records, and the series may have further members that aren't given here. A pair of members is compared in the methods that have both. The methods disagree on it if two put it in opposite orders, each by more than any stated margin, and it's otherwise too close to tell if one is within that margin. Signs are counted likewise. A percentage is null where the mean size is within the margin. Agreement between methods doesn't show that they're right.", "quantities": [{"quantity": "the width of the film's window of self-limited growth up to 400 °C, in K (25 for each temperature in it)", "methods_and_checks": ["Our own mean-field simulations of thermal ALD on one face of the film, every 25 °C from 50 to 650 °C, with rate constants from plane-wave DFT: rev-vdW-DF2's structures and vibrations, and each functional's single points. Doses are 10 Pa of the precursor for 2 s and 100 Pa of each co-reactant for 10 s. optB88-vdW is close kin to rev-vdW-DF2, and RPBE has no dispersion, which can give a molecule a false barrier to landing. The model has only the film's own surface and buries free carbon only where a quantity says so, so it can miss the decomposition that ends a real window. It assumes that by-products never return, so that an uphill cycle can run, that a dose of Si or B limits itself, and that just one layer of a compound film can react in a cycle, and mixes freely. It also assumes that H and a co-reactant's own species don't crowd the precursor's, though in DFT's layers they do. Many windows rest on that, so a note gives rev-vdW-DF2's value with shared crowding where it differs. Each cycle has its own list of steps, whose choice can change a carbon-bearing precursor's growth hundreds of times, and decide whether there is any. A full layer can jam, since a step's products need their whole size in it, which can give a false lack of growth. Growth can be very sensitive to those sizes: making one residue 7% smaller cut one cycle's a hundredfold, and giving fragments that differ only in H their own sizes, in place of one, moved some onsets by over 200 K, in several functionals alike. Growth counts as the film's where it's near its composition, the precursor doesn't go on depositing with its residues, and no one foreign solid stays favoured, with over one atom a nm² of its foreign elements on the face, through all the doses (in unlimited growth, the precursor's) of the last cycle, or of most of the last ones where they swing. One usually is after some dose, so a real film may be impure. Growth doesn't count as self-limited where a longer dose of the precursor, or of a co-reactant with Al or Zn, was found to raise the deposit steeply, to several layers. All four functionals put every checked deposition from a halide, a carbonyl or RuO4 too far uphill, by about half of its enthalpy's mean size, so a lack of growth, or etching, may be false even where they agree. This model missed our pass mark against published processes (70% of each outcome right, and temperatures within 50 K, better than guessing their median and 75% in order). So did an earlier version, whose cases guided its changes. It ran at its own doses, on flat faces, and is fitted to no case, but wasn't built blind to any. Growth counted, self-limited or not, at any temperature that the paper tried, unless one foreign solid stayed favoured. The figures are rev-vdW-DF2's. Its new cases are too few for a pass. Of 6 processes that grew the metal, it grew it in 3, but all of those are just old cases with one more dose. In 6 that grew an oxide or a nitride, it grew no metal, but nothing else either. For 7 precursors, its temperatures of decomposition were a mean 219 K from the published ones (42% of the absolute temperature; +162 K with its sign), or 120 K (23%; +40 K) if their carbon can become graphite, against 85 K for guessing their median. Many of the published ones are only upper bounds, and one is disputed. On the old cases, which are no test of the changes, it grew the metal in 19 of the 24 that did (RPBE in 4, and rev-vdW-DF2 in 2 if every adsorbate crowds every other), and wrongly in 3 of the 11 that didn't. It was off by 78 K (16%; +58 K) in 18 lowest reported temperatures of growth, against 47 K for guessing, and by 267 K (50%; +255 K) in 8 of decomposition, or 126 K (24%; +37 K) with graphite, against 86 K. Temperatures outside 50 to 650 °C count as those ends, and without graphite 9 of the 15 precursors didn't decompose below 650 °C. Most of the processes that grew the metal burn the ligands of Ru, Rh or Ir, and none confirms the model's growth from a chloride, or of a silicide or an aluminide. The model also missed our pass mark on published processes for Co, Cu, Ni, Pt, W and four nitrides, with no silicide or aluminide among them. They were listed beforehand, but the model was then changed after runs on closely related cycles, and a few weren't calculated. In rev-vdW-DF2 it grew the metal in 13 of 15 that did (7 if every adsorbate crowds every other, and 4 in RPBE), though two of those were only a Cu precursor's own decomposition. The count stayed at 13 until more of nitrogen's steps were added, which made it 14, but that came after these results had been seen, so the gain is no test. It grew the metal in just 2 of 12 more that had been set aside as poorer tests. It grew a conducting nitride in 2 of 10 that did, and only from 450 °C. Of 28 that gave an oxide, another nitride or nothing, it wrongly grew the conductor in 11 (4 with that crowding), and nothing in 14. With O₂ or O₃ as the only co-reactant, all 12 processes of Co, Cu, Ni and W really gave oxides, but it gave the metal in 7. It was off by a mean 122 K (23% of the absolute temperature; +89 K with its sign) in 11 lowest reported temperatures of growth, most of all on the nitrides, against 79 K for guessing their median. In 11 temperatures of decomposition, many only bounds and none on Cu or Ni, it was off by 264 K (51%; +264 K), or 135 K (26%; +84 K) with graphite, against 66 K. Those figures count as 650 °C the 2 that didn't grow below that, and the 7 that didn't decompose (1 with graphite)."], "members": [{"member": "Mo(110)", "note": "Near or below the simulated amounts of O*, DFT's layers rebuild the face or react, so their saturation is unsure, and a real face may go on reacting.", "rev-vdW-DF2": 0.0, "r²SCAN+rVV10": 0.0, "optB88-vdW": 0.0, "RPBE": 0.0}, {"member": "Mo(111)", "note": "MoO2Br or MoO3 leaves as fast as its vapour pressure in the model allows at 625 to 650 °C in rev-vdW-DF2; 525 to 550 °C in r²SCAN+rVV10; 500 to 525 °C in optB88-vdW; 300 to 350 °C in RPBE. That rate is an upper bound, and the pressure can be several powers of ten off, so any etching, onset or end of growth there is unsure. Up to 400 °C the film is etched as MoO3 in only some functionals (325 to 400 °C in RPBE), so that may be their error. At 325 °C that gas's vapour pressure is about 1e-17 Pa in rev-vdW-DF2, 1e-21 Pa in r²SCAN+rVV10, 1e-19 Pa in optB88-vdW and 1e-6 Pa in RPBE. In rev-vdW-DF2 at 125 to 650 °C the cycles leave over 1.5 units of adsorbed oxide on each nm². Its crowding is from DFT's layers, which from 5 or 6 units a nm² are two storeys of linked oxide, so a real face may go on oxidising. Those curves are unsure among O*, and any oxyhalides keep their footprints. Near or below the simulated amounts of O*, DFT's layers rebuild the face or react, so their saturation is unsure, and a real face may go on reacting.", "rev-vdW-DF2": 0.0, "r²SCAN+rVV10": 0.0, "optB88-vdW": 0.0, "RPBE": 0.0}, {"member": "Mo(321)", "note": "In the model all sites are alike, and each fragment and top has the best place that was found, so on this face every site can act as the step's edge, and the terraces have no paths of their own. Near or below the simulated amounts of O*, DFT's layers rebuild the face or react, so their saturation is unsure, and a real face may go on reacting.", "rev-vdW-DF2": 0.0, "r²SCAN+rVV10": 0.0, "optB88-vdW": 0.0, "RPBE": 0.0}], "agreement": {"margin": 25.0, "all methods but RPBE": {"on_each_member's_sign": {"agree": 0, "disagree": 0, "too_close_to_tell": 3}, "on_each_pair's_order": {"agree": 0, "disagree": 0, "too_close_to_tell": 3}}, "all methods": {"on_each_member's_sign": {"agree": 0, "disagree": 0, "too_close_to_tell": 3}, "on_each_pair's_order": {"agree": 0, "disagree": 0, "too_close_to_tell": 3}}, "r²SCAN+rVV10 against rev-vdW-DF2": {"on_each_member's_sign": {"agree": 0, "disagree": 0, "too_close_to_tell": 3}, "on_each_pair's_order": {"agree": 0, "disagree": 0, "too_close_to_tell": 3}, "mean_difference": 0.0, "mean_absolute_difference_as_percent_of_the_mean_size": null, "mean_absolute_difference_in_changes_between_members_as_percent_of_their_mean_size": null}, "optB88-vdW against rev-vdW-DF2": {"on_each_member's_sign": {"agree": 0, "disagree": 0, "too_close_to_tell": 3}, "on_each_pair's_order": {"agree": 0, "disagree": 0, "too_close_to_tell": 3}, "mean_difference": 0.0, "mean_absolute_difference_as_percent_of_the_mean_size": null, "mean_absolute_difference_in_changes_between_members_as_percent_of_their_mean_size": null}, "RPBE against rev-vdW-DF2": {"on_each_member's_sign": {"agree": 0, "disagree": 0, "too_close_to_tell": 3}, "on_each_pair's_order": {"agree": 0, "disagree": 0, "too_close_to_tell": 3}, "mean_difference": 0.0, "mean_absolute_difference_as_percent_of_the_mean_size": null, "mean_absolute_difference_in_changes_between_members_as_percent_of_their_mean_size": null}}}]}